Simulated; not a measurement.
{"step": "CH3CH2C* → CH3CHC* + H*", "face": "tetragonal MoSi₂(112)", "method": "r²SCAN+rVV10 single points in two plane-wave PAW programs, our DFT code and VASP 6.6.1 (at 600 eV, mostly on its GW or hard potentials, with real-space projectors and from a rough start in RPBE), on a saddle and the minima on its two sides, as rev-vdW-DF2 made them from a learned potential's path. They share the slab of 84 atoms, the k-mesh and the smearing. Both values are without spin, so that they can be compared. rev-vdW-DF2 found no moment at the saddle, though r²SCAN may have a lower, magnetic state. The minima needn't be the lowest states of the reactants and products, and a star marks what is adsorbed. This tests the programs, and says nothing of the functional's own error.", "bonded": {"before": "C to 1 Mo and 2 Si", "top": "C to 1 Mo and 2 Si; H to 1 Si", "after": "C to 1 Mo and 2 Si; C to 1 Mo; H to 1 Si"}, "top_above_the_minimum_before_it_eV": {"our DFT code": 1.218, "VASP": 1.214, "difference": "0.004 eV, 0.3% of their mean size"}, "top_above_the_minimum_after_it_eV": {"our DFT code": 1.151, "VASP": 1.155, "difference": "0.004 eV, 0.3% of their mean size"}, "run_times": ["r²SCAN+rVV10 single point on a slab in our DFT code, with a search for lower electronic states, 3 runs (92 atoms): 167 to 182 s each on 16 vCPUs (AMD EPYC)."]}